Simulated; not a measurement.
{"material": "C2/m NiPS₃(001) on P6₃/mmc MoSe₂(0001)", "family": "junctions of semiconductors and insulators", "design": {"substrate": "MoSe2", "film": "NiPS3", "fit": 1}, "method": "One abrupt interface between two stoichiometric slabs in vacuum, at 0 K, with the film strained to the substrate. Indices are on the axes of each space group's standard setting. Each crystal was relaxed beforehand in r²SCAN+rVV10 in VASP. The learned potential PET-MAD ranked its faces and endings, and with D3 chose the arrangement, and but for magnetic metals and some other magnets set the film's thinning and inner displacements and each slab's far face, which DFT holds as they are. r²SCAN+rVV10 in our DFT code (PAW, 480 eV, dipole correction) relaxed up to 6 Å on each side of the interface, and the same atoms of each slab alone, for up to three pairs of endings. The values are those of the pair with the highest work of separation less the cost of its two cuts, which is the potential's less what the bare slabs gain in DFT. Band edges are those of the unstrained bulk crystals in HSE06, plus any spin–orbit shift from r²SCAN in VASP, lined up by the atoms' potentials in each slab's middle, and followed to the interface along any field there.", "check_against_measurements": {"summary": "The valence offsets were compared with published measurements on 103 pairs, whatever face was measured, and the conduction offsets on 40, many of them derived from measured gaps. They were 0.91 and 0.93 eV off (root mean square). Half of the valence offsets were within 0.38 eV, but 19 missed by over 1 eV, and the worst by 3.9 eV. Sorted afterwards, those with a face that is said to be made neutral by a partly filled plane, or with a warning of a field, did no better than predicting no change, and those with a gap of over 6 eV were about 1.2 eV off. The work and the dipole are unchecked. About a fifth of the library was added after this comparison: most of its magnets, ordered alloys and semimetals, every crystal of over 24 atoms, and those with Pr, Nd or a noble gas.", "properties": {"valence offset": {"bar": "missed, with a mean error in a change of 0.92 eV, against a bar of 0.35 and 1.76 for predicting no change", "least_change_taken_as_resolved": "0.95 eV"}, "conduction offset": {"bar": "missed, with a mean error in a change of 0.70 eV, against a bar of 0.35 and 1.42 for predicting no change", "least_change_taken_as_resolved": "0.95 eV"}}}, "warnings": ["HSE06 can miss a magnet's gap by over 1 eV. It makes those of iron(III)'s and chromium(III)'s oxides too wide, and those of manganese(II)'s compounds too narrow.", "Nothing tests how far the two crystals would react in time, or whether this interface could be grown. Other faces, endings or oxygen contents can give very different values."], "substrate": {"formula": "MoSe2", "space_group": "P6_3/mmc", "lattice_lengths_A": [3.31, 3.31, 13.126], "face": "(0001)", "cells_in_the_ending": 1, "outer_planes_before_relaxing": "Se, Mo at 1.7 Å", "on_the_relaxed_bare_face": "each element's outermost atom lies at a depth of 0.0 Å for Se and 1.7 Å for Mo", "hse06_gap_eV": 1.4, "r2scan_rvv10_gap_without_spin_orbit_coupling_eV": 1.0, "spin_orbit_coupling_included": true, "bare_ionisation_energy_eV": 5.4, "bare_electron_affinity_eV": 4.0}, "film": {"formula": "NiPS3", "space_group": "C2/m", "lattice_lengths_A": [5.801, 10.041, 6.612], "face": "(001)", "cells_in_the_ending": 1, "outer_planes_before_relaxing": "S₆, P₂ at 0.5 Å, Ni₄ at 1.5 Å, P₂ at 2.6 Å", "on_the_relaxed_bare_face": "each element's outermost atom lies at a depth of 0.0 Å for S, 0.5 Å for P and 1.5 Å for Ni", "space_group_note": "The group is that without the spins. The cell was relaxed in a magnetic order of lower symmetry.", "note": "The lattice lengths are the unstrained crystal's, and the bare levels the strained film's.", "hse06_gap_eV": 2.99, "r2scan_rvv10_gap_without_spin_orbit_coupling_eV": 1.57, "spin_orbit_coupling_included": false, "bare_ionisation_energy_eV": 6.75, "bare_electron_affinity_eV": 3.76}, "fit": "1 cell of NiPS₃(001) on 6 of MoSe₂(0001), with [100] along [1-100], in 56.9 Å² and 152 atoms; the film is strained by −1.1% and −1.2% in the plane and +1.2% along its normal", "values": {"valence_offset_eV": -1.48, "conduction_offset_eV": 0.11, "work_of_separation_J_per_m2": 0.33, "shortest_distance_across_A": 3.72, "interface_dipole_eV": -0.13, "alignment": "between types I and II, as the two conduction edges are nearly level"}, "standard_errors": {}, "definitions": {"valence_offset_eV": "The film's valence edge less the substrate's.", "conduction_offset_eV": "The film's conduction edge less the substrate's.", "work_of_separation_J_per_m2": "The energy to part the interface into two relaxed slabs, with the film still strained.", "shortest_distance_across_A": "The shortest distance between an atom of the substrate and one of the film.", "interface_dipole_eV": "How far joining raises the film's levels against the substrate's, from where a common vacuum level puts them."}, "search": ["the learned potential PET-MAD, with D3's dispersion, relaxed 32 placings, and has a work of separation of 0.42 J/m² for this one", "MoSe₂ ends, before relaxing and in one cell of its face, in Se, Mo at 1.7 Å", "NiPS₃ ends, before relaxing and in one cell of its face, in S₆, P₂ at 0.5 Å, Ni₄ at 1.5 Å, P₂ at 2.6 Å", "the potential has no spin, and was given Mg in place of Ni", "in the search, magnetic NiPS₃ kept its bulk's structure throughout"], "other_endings": [], "bonding": "shortest distance across 3.72 Å (S–Se, the film's atom first); contacts within 1.17 times their covalent radii and 0.7 Å of both atoms' shortest: none", "magnetism": ["bulk NiPS₃ is antiferromagnetic, with 1.4 µB on Ni, which came lowest from 10 collinear starts in VASP's r²SCAN before it was relaxed, though another nearly ties with it; longer and non-collinear orders weren't tried, and the real crystal's may differ", "in our DFT code's spheres, which differ from VASP's, its magnetic atoms nearest the interface have 1.4 µB on Ni, against 1.4 µB on Ni at the bare face; inside the slab they have 1.4 µB on Ni", "NiPS₃'s cells are counted as magnetic ones, and its slab's moments needn't cancel", "with spins started as in the bulk, the joined cell has 0.0 µB, and its parts 0.0"], "moments_of_the_structures_atoms_bohr_magnetons": [-0.0, 0.0, -0.0, -0.0, 0.0, 0.0, -0.0, 0.0, 0.0, -0.0, 0.0, -0.0, -0.0, 0.0, 0.0, 0.0, 0.0, 0.0, -0.0, 0.0, -0.0, -0.0, 0.0, -0.0, -0.0, 0.0, -0.0, 0.0, 0.0, 0.0, -0.0, -0.0, -0.0, 0.0, -0.0, 0.0, -0.0, 0.0, 0.0, -0.0, 0.0, -0.0, -0.0, -0.0, 0.0, 0.0, 0.0, 0.0, -0.0, 0.0, -0.0, 0.0, 0.0, 0.0, 0.0, 0.0, -0.0, -0.0, -0.0, -0.0, -0.0, 0.0, -0.0, -0.0, 0.0, 0.0, 0.0, 0.0, -0.0, 0.0, -0.0, 0.0, -0.0, 0.0, 0.07, -0.07, -0.07, 0.07, -0.0, 0.0, 1.38, -1.38, -1.38, 1.38, -0.0, 0.0, -0.07, 0.07, 0.07, -0.07, -0.0, 0.0, 0.0, 0.0, 0.07, -0.07, -0.07, 0.07, -0.0, 0.0, 1.38, -1.38, -1.38, 1.38, 0.0, 0.0, -0.07, 0.07, 0.07, -0.07, -0.0, 0.0, 0.0, 0.0, 0.07, -0.07, -0.07, 0.07, 0.0, 0.0, 1.38, -1.38, -1.38, 1.38, 0.0, -0.0, -0.07, 0.07, 0.07, -0.07, -0.0, 0.0, -0.0, 0.0, 0.07, -0.07, -0.07, 0.07, 0.0, -0.0, 1.37, -1.37, -1.37, 1.37, -0.0, 0.0, -0.07, 0.07, 0.07, -0.07, 0.0, 0.0], "structure": {"cell_A": [[0.0, 5.733, 0.0], [-9.93, 0.0, 0.0], [0.0, 0.0, 64.0]], "symbols": "Se Mo Se Se Mo Se Se Mo Se Se Mo Se Se Mo Se Se Mo Se Se Mo Se Se Mo Se Se Mo Se Se Mo Se Se Mo Se Se Mo Se Se Mo Se Se Mo Se Se Mo Se Se Mo Se Se Mo Se Se Mo Se Se Mo Se Se Mo Se Se Mo Se Se Mo Se Se Mo Se Se Mo Se S S S S S S P P Ni Ni Ni Ni P P S S S S S S S S S S S S P P Ni Ni Ni Ni P P S S S S S S S S S S S S P P Ni Ni Ni Ni P P S S S S S S S S S S S S P P Ni Ni Ni Ni P P S S S S S S", "substrate_atoms": 72, "positions_from_the_learned_potential_A": [[-4.96, 0.96, 7.72], [-6.62, 1.91, 9.37], [-4.96, 0.95, 11.02], [-6.62, 1.91, 14.3], [-4.96, 0.96, 15.96], [-6.62, 1.91, 17.62], [-4.96, 0.96, 20.87], [-6.62, 1.91, 22.53], [-4.96, 0.96, 24.19], [-6.63, 1.92, 27.45], [-4.97, 0.97, 29.1], [-6.63, 1.92, 30.75], [-6.62, 3.82, 7.72], [-8.27, 4.78, 9.37], [-6.62, 3.82, 11.02], [-8.27, 4.78, 14.3], [-6.62, 3.82, 15.96], [-8.27, 4.78, 17.62], [-6.62, 3.82, 20.87], [-8.27, 4.78, 22.53], [-6.62, 3.82, 24.19], [-8.28, 4.79, 27.45], [-6.63, 3.83, 29.1], [-8.28, 4.79, 30.75], [-1.65, 0.96, 7.72], [-3.31, 1.91, 9.37], [-1.65, 0.95, 11.02], [-3.31, 1.91, 14.3], [-1.66, 0.96, 15.96], [-3.31, 1.91, 17.62], [-1.66, 0.96, 20.87], [-3.31, 1.91, 22.53], [-1.66, 0.96, 24.19], [-3.32, 1.92, 27.45], [-1.66, 0.97, 29.1], [-3.32, 1.92, 30.75], [-3.31, 3.82, 7.72], [-4.96, 4.78, 9.37], [-3.31, 3.82, 11.02], [-4.96, 4.78, 14.3], [-3.31, 3.82, 15.96], [-4.96, 4.78, 17.62], [-3.31, 3.82, 20.87], [-4.96, 4.78, 22.53], [-3.31, 3.82, 24.19], [-4.97, 4.79, 27.45], [-3.32, 3.83, 29.1], [-4.97, 4.79, 30.75], [-8.27, 0.96, 7.72], [-9.93, 1.91, 9.37], [-8.27, 0.95, 11.02], [0.0, 1.91, 14.3], [-8.27, 0.96, 15.96], [0.0, 1.91, 17.62], [-8.27, 0.96, 20.87], [0.0, 1.91, 22.53], [-8.27, 0.96, 24.19], [-0.01, 1.92, 27.45], [-8.28, 0.97, 29.1], [-0.01, 1.92, 30.75], [-9.93, 3.82, 7.72], [-1.65, 4.78, 9.37], [-9.93, 3.82, 11.02], [-1.66, 4.78, 14.3], [0.0, 3.82, 15.96], [-1.66, 4.78, 17.62], [0.0, 3.82, 20.87], [-1.66, 4.78, 22.53], [0.0, 3.82, 24.19], [-1.66, 4.79, 27.45], [-0.01, 3.83, 29.1], [-1.66, 4.79, 30.75], [-1.67, 4.83, 56.28], [-6.63, 1.97, 56.28], [-9.9, 2.04, 56.28], [-3.37, 2.04, 56.28], [-4.94, 4.9, 56.28], [-8.33, 4.9, 56.28], [-1.67, 1.06, 55.83], [-6.63, 3.93, 55.83], [-8.29, 1.05, 54.74], [-4.98, 1.05, 54.74], [-3.32, 3.92, 54.74], [-0.02, 3.92, 54.74], [-1.67, 1.05, 53.64], [-6.63, 3.91, 53.64], [-3.37, 0.07, 53.19], [-9.9, 0.07, 53.19], [-8.33, 2.93, 53.19], [-4.94, 2.93, 53.19], [-1.67, 3.01, 53.19], [-6.63, 0.14, 53.19], [-1.67, 0.99, 49.88], [-6.63, 3.86, 49.88], [-9.9, 3.93, 49.87], [-3.37, 3.93, 49.87], [-4.94, 1.06, 49.87], [-8.33, 1.06, 49.87], [-1.67, 2.95, 49.42], [-6.63, 0.08, 49.42], [-8.29, 2.94, 48.33], [-4.98, 2.94, 48.33], [-3.32, 0.08, 48.33], [-0.02, 0.08, 48.33], [-1.67, 2.94, 47.23], [-6.63, 0.07, 47.23], [-3.37, 1.96, 46.79], [-9.9, 1.96, 46.79], [-8.33, 4.83, 46.79], [-4.94, 4.83, 46.79], [-1.67, 4.9, 46.78], [-6.63, 2.03, 46.78], [-1.67, 2.88, 43.47], [-6.63, 0.02, 43.47], [-9.9, 0.09, 43.46], [-3.37, 0.09, 43.46], [-4.94, 2.95, 43.46], [-8.33, 2.95, 43.46], [-1.67, 4.84, 43.01], [-6.63, 1.97, 43.01], [-8.29, 4.83, 41.92], [-4.98, 4.83, 41.92], [-3.32, 1.97, 41.92], [-0.02, 1.97, 41.92], [-1.67, 4.83, 40.82], [-6.63, 1.96, 40.82], [-3.37, 3.85, 40.38], [-9.9, 3.85, 40.38], [-8.33, 0.98, 40.38], [-4.94, 0.98, 40.38], [-1.67, 1.05, 40.37], [-6.63, 3.92, 40.37], [-1.67, 4.77, 37.06], [-6.63, 1.91, 37.06], [-9.9, 1.98, 37.05], [-3.37, 1.98, 37.05], [-4.94, 4.84, 37.05], [-8.33, 4.84, 37.05], [-1.67, 1.0, 36.6], [-6.63, 3.87, 36.6], [-8.29, 0.99, 35.51], [-4.98, 0.99, 35.51], [-3.32, 3.86, 35.51], [-0.02, 3.86, 35.51], [-1.67, 0.98, 34.42], [-6.63, 3.85, 34.42], [-3.37, 0.01, 33.97], [-9.9, 0.01, 33.97], [-8.33, 2.87, 33.97], [-4.94, 2.87, 33.97], [-1.67, 2.94, 33.96], [-6.63, 0.08, 33.96]], "relaxed_positions_A": [[-4.96, 0.96, 7.72], [-6.62, 1.91, 9.37], [-4.96, 0.95, 11.02], [-6.62, 1.91, 14.3], [-4.96, 0.96, 15.96], [-6.62, 1.91, 17.62], [-4.96, 0.96, 20.87], [-6.62, 1.91, 22.53], [-4.96, 0.96, 24.19], [-6.63, 1.92, 27.43], [-4.97, 0.97, 29.08], [-6.63, 1.92, 30.74], [-6.62, 3.82, 7.72], [-8.27, 4.78, 9.37], [-6.62, 3.82, 11.02], [-8.27, 4.78, 14.3], [-6.62, 3.82, 15.96], [-8.27, 4.78, 17.62], [-6.62, 3.82, 20.87], [-8.27, 4.78, 22.53], [-6.62, 3.82, 24.19], [-8.28, 4.79, 27.43], [-6.63, 3.83, 29.08], [-8.28, 4.79, 30.74], [-1.65, 0.96, 7.72], [-3.31, 1.91, 9.37], [-1.65, 0.95, 11.02], [-3.31, 1.91, 14.3], [-1.66, 0.96, 15.96], [-3.31, 1.91, 17.62], [-1.66, 0.96, 20.87], [-3.31, 1.91, 22.53], [-1.66, 0.96, 24.19], [-3.32, 1.92, 27.43], [-1.66, 0.97, 29.08], [-3.32, 1.92, 30.74], [-3.31, 3.82, 7.72], [-4.96, 4.78, 9.37], [-3.31, 3.82, 11.02], [-4.96, 4.78, 14.3], [-3.31, 3.82, 15.96], [-4.96, 4.78, 17.62], [-3.31, 3.82, 20.87], [-4.96, 4.78, 22.53], [-3.31, 3.82, 24.19], [-4.97, 4.79, 27.43], [-3.32, 3.83, 29.08], [-4.97, 4.79, 30.74], [-8.27, 0.96, 7.72], [-9.93, 1.91, 9.37], [-8.27, 0.95, 11.02], [0.0, 1.91, 14.3], [-8.27, 0.96, 15.96], [0.0, 1.91, 17.62], [-8.27, 0.96, 20.87], [0.0, 1.91, 22.53], [-8.27, 0.96, 24.19], [-0.01, 1.92, 27.43], [-8.28, 0.97, 29.08], [-0.01, 1.92, 30.74], [-9.93, 3.82, 7.72], [-1.65, 4.78, 9.37], [-9.93, 3.82, 11.02], [-1.66, 4.78, 14.3], [0.0, 3.82, 15.96], [-1.66, 4.78, 17.62], [0.0, 3.82, 20.87], [-1.66, 4.78, 22.53], [0.0, 3.82, 24.19], [-1.66, 4.79, 27.43], [-0.01, 3.83, 29.08], [-1.66, 4.79, 30.74], [-1.67, 4.83, 56.27], [-6.63, 1.96, 56.27], [-9.9, 2.03, 56.26], [-3.37, 2.03, 56.26], [-4.94, 4.9, 56.26], [-8.33, 4.9, 56.26], [-1.67, 1.06, 55.81], [-6.63, 3.92, 55.81], [-8.29, 1.05, 54.72], [-4.98, 1.05, 54.72], [-3.32, 3.92, 54.72], [-0.02, 3.92, 54.72], [-1.67, 1.04, 53.63], [-6.63, 3.91, 53.63], [-3.37, 0.06, 53.18], [-9.9, 0.06, 53.18], [-8.33, 2.93, 53.18], [-4.94, 2.93, 53.18], [-1.67, 3.0, 53.17], [-6.63, 0.13, 53.17], [-1.67, 0.99, 49.86], [-6.63, 3.85, 49.86], [-9.9, 3.92, 49.85], [-3.37, 3.92, 49.85], [-4.94, 1.06, 49.85], [-8.33, 1.06, 49.85], [-1.67, 2.95, 49.41], [-6.63, 0.08, 49.41], [-8.29, 2.94, 48.31], [-4.98, 2.94, 48.31], [-3.32, 0.07, 48.31], [-0.02, 0.07, 48.31], [-1.67, 2.93, 47.22], [-6.63, 0.07, 47.22], [-3.37, 1.95, 46.77], [-9.9, 1.95, 46.77], [-8.33, 4.82, 46.77], [-4.94, 4.82, 46.77], [-1.67, 4.89, 46.76], [-6.63, 2.02, 46.76], [-1.67, 2.88, 43.45], [-6.63, 0.01, 43.45], [-9.9, 0.08, 43.44], [-3.37, 0.08, 43.44], [-4.94, 2.95, 43.44], [-8.33, 2.95, 43.44], [-1.67, 4.84, 43.0], [-6.63, 1.97, 43.0], [-8.29, 4.83, 41.9], [-4.98, 4.83, 41.9], [-3.32, 1.96, 41.9], [-0.02, 1.96, 41.9], [-1.67, 4.82, 40.81], [-6.63, 1.96, 40.81], [-3.37, 3.84, 40.36], [-9.9, 3.84, 40.36], [-8.33, 0.98, 40.36], [-4.94, 0.98, 40.36], [-1.67, 1.05, 40.35], [-6.63, 3.92, 40.35], [-1.67, 4.75, 37.06], [-6.63, 1.89, 37.06], [-9.89, 1.98, 37.06], [-3.38, 1.98, 37.06], [-4.92, 4.85, 37.06], [-8.35, 4.85, 37.06], [-1.67, 1.0, 36.61], [-6.63, 3.86, 36.61], [-8.29, 0.99, 35.52], [-4.98, 0.99, 35.52], [-3.32, 3.86, 35.52], [-0.02, 3.86, 35.52], [-1.67, 0.99, 34.44], [-6.63, 3.85, 34.44], [-3.38, -0.0, 33.98], [-9.89, -0.0, 33.98], [-8.35, 2.86, 33.98], [-4.92, 2.86, 33.98], [-1.67, 2.96, 33.98], [-6.63, 0.1, 33.98]], "largest_force_eV_per_A": 0.031}, "run_times": ["structure search with the learned potential PET-MAD and D3 (152 atoms): 168 s on 16 vCPUs (Intel Xeon).", "r²SCAN+rVV10 potentials and edges of a bulk crystal in our DFT code, 2 runs (6 to 20 atoms): 5 to 22 s each on 16 vCPUs (AMD EPYC).", "HSE06 band edges of a bulk crystal in our DFT code, 2 runs (6 to 20 atoms): 9 to 23 s each on 16 vCPUs (AMD EPYC).", "r²SCAN+rVV10 relaxation of a slab in our DFT code, 3 runs (72 to 152 atoms): 131 to 1,416 s each on 16 vCPUs (AMD EPYC).", "r²SCAN+rVV10 single point of a slab in our DFT code, 3 runs (72 to 152 atoms): 36 to 390 s each on 16 vCPUs (AMD EPYC)."]}